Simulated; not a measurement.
{"material": "P6₃mc BeO(11-20) on Cmc2₁ Si₂N₂O(010)", "family": "junctions of semiconductors and insulators", "design": {"substrate": "Si2N2O", "film": "BeO", "fit": 1}, "method": "One abrupt interface between two stoichiometric slabs in vacuum, at 0 K, with the film strained to the substrate. Indices are on the axes of each space group's standard setting. Each crystal was relaxed beforehand in r²SCAN+rVV10 in VASP. The learned potential PET-MAD ranked its faces and endings, and with D3 chose the arrangement, and but for magnetic metals and some other magnets set the film's thinning and inner displacements and each slab's far face, which DFT holds as they are. r²SCAN+rVV10 in our DFT code (PAW, 480 eV, dipole correction) relaxed up to 6 Å on each side of the interface, and the same atoms of each slab alone, for up to three pairs of endings. The values are those of the pair with the highest work of separation less the cost of its two cuts, which is the potential's less what the bare slabs gain in DFT. Band edges are those of the unstrained bulk crystals in HSE06, plus any spin–orbit shift from r²SCAN in VASP, lined up by the atoms' potentials in each slab's middle, and followed to the interface along any field there.", "check_against_measurements": {"summary": "The valence offsets were compared with published measurements on 103 pairs, whatever face was measured, and the conduction offsets on 40, many of them derived from measured gaps. They were 0.91 and 0.93 eV off (root mean square). Half of the valence offsets were within 0.38 eV, but 19 missed by over 1 eV, and the worst by 3.9 eV. Sorted afterwards, those with a face that is said to be made neutral by a partly filled plane, or with a warning of a field, did no better than predicting no change, and those with a gap of over 6 eV were about 1.2 eV off. The work and the dipole are unchecked. About a fifth of the library was added after this comparison: most of its magnets, ordered alloys and semimetals, every crystal of over 24 atoms, and those with Pr, Nd or a noble gas.", "properties": {"valence offset": {"bar": "missed, with a mean error in a change of 0.92 eV, against a bar of 0.35 and 1.76 for predicting no change", "least_change_taken_as_resolved": "0.95 eV"}, "conduction offset": {"bar": "missed, with a mean error in a change of 0.70 eV, against a bar of 0.35 and 1.42 for predicting no change", "least_change_taken_as_resolved": "0.95 eV"}}}, "warnings": ["Nothing tests how far the two crystals would react in time, or whether this interface could be grown. Other faces, endings or oxygen contents can give very different values."], "substrate": {"formula": "Si2N2O", "space_group": "Cmc2_1", "lattice_lengths_A": [8.874, 5.489, 4.849], "face": "(010)", "cells_in_the_ending": 1, "outer_planes_before_relaxing": "Si₂N₂, O at 0.5 Å, O at 0.9 Å, Si₂N₂ at 1.3 Å", "on_the_relaxed_bare_face": "each element's outermost atom lies at a depth of 0.0 Å for N, 0.0 Å for O and 0.4 Å for Si", "hse06_gap_eV": 6.65, "r2scan_rvv10_gap_without_spin_orbit_coupling_eV": 5.54, "spin_orbit_coupling_included": false, "bare_ionisation_energy_eV": 7.92, "bare_electron_affinity_eV": 1.26}, "film": {"formula": "BeO", "space_group": "P6_3mc", "lattice_lengths_A": [2.689, 2.689, 4.366], "face": "(11-20)", "cells_in_the_ending": 1, "outer_planes_before_relaxing": "Be₂O₂, Be₂O₂ at 1.3 Å, Be₂O₂ at 2.7 Å", "on_the_relaxed_bare_face": "each element's outermost atom lies at a depth of 0.0 Å for O and 0.2 Å for Be", "note": "The lattice lengths are the unstrained crystal's, and the bare levels the strained film's.", "hse06_gap_eV": 9.59, "r2scan_rvv10_gap_without_spin_orbit_coupling_eV": 8.51, "spin_orbit_coupling_included": false, "bare_ionisation_energy_eV": 8.65, "bare_electron_affinity_eV": -0.95}, "fit": "2 cells of BeO(11-20) on 1 of Si₂N₂O(010), with [1-100] along [001], in 43.0 Å² and 166 atoms; the film is strained by +4.1% and +1.6% in the plane and −1.0% along its normal", "values": {"valence_offset_eV": -1.87, "conduction_offset_eV": 1.07, "work_of_separation_J_per_m2": 2.67, "shortest_distance_across_A": 1.65, "interface_dipole_eV": -1.14, "alignment": "straddling (type I), with the lower conduction edge in Si₂N₂O and the higher valence edge in Si₂N₂O"}, "standard_errors": {"work_of_separation_J_per_m2": 0.09, "valence_offset_eV": 0.1, "conduction_offset_eV": 0.1, "interface_dipole_eV": 0.15, "shortest_distance_across_A": 0.01}, "definitions": {"valence_offset_eV": "The film's valence edge less the substrate's.", "conduction_offset_eV": "The film's conduction edge less the substrate's.", "work_of_separation_J_per_m2": "The energy to part the interface into two relaxed slabs, with the film still strained.", "shortest_distance_across_A": "The shortest distance between an atom of the substrate and one of the film.", "interface_dipole_eV": "How far joining raises the film's levels against the substrate's, from where a common vacuum level puts them.", "standard_errors": "Rough allowances for tied endings, a field in a slab, charge in r²SCAN's bands or a semimetal's gap on the k-mesh. They aren't statistical, and leave out the method's own error."}, "search": ["the learned potential PET-MAD, with D3's dispersion, relaxed 32 placings of 2 pairs of endings, and has a work of separation of 2.75 J/m² for this one", "Si₂N₂O ends, before relaxing and in one cell of its face, in Si₂N₂, O at 0.5 Å, O at 0.9 Å, Si₂N₂ at 1.3 Å", "BeO ends, before relaxing and in one cell of its face, in Be₂O₂, Be₂O₂ at 1.3 Å, Be₂O₂ at 2.7 Å"], "other_endings": ["in the same DFT with Si₂N₂O ending in O, Si₂N₂ at 0.4 Å, Si₂N₂ at 1.9 Å, O at 2.3 Å, which ranks 0.03 J/m² behind: valence offset −2.07 eV, conduction offset +0.87 eV, dipole −0.84 eV and work of separation 2.85 J/m², with a bare ionisation energy of 7.41 eV for Si₂N₂O and Be–O nearest across (its joined cell's furthest atom, of Be, moved 0.29 Å)", "another pair of endings ties with the first, in this ranking or in the potential's alone, so its values could have come first"], "bonding": "shortest distance across 1.65 Å (Be–N, the film's atom first); contacts within 1.17 times their covalent radii and 0.7 Å of both atoms' shortest: Be–N 4.6 per nm² at 1.65–1.67 Å, Be–O 2.3 per nm² at 1.70 Å, O–Si 4.6 per nm² at 1.71–1.74 Å, Be–Si 2.3 per nm² at 2.39 Å", "structure": {"cell_A": [[4.849, 0.0, 0.0], [0.0, 8.874, 0.0], [0.0, 0.0, 48.0]], "symbols": "N N Si Si O O Si Si N N N N Si Si O O Si Si N N N N Si Si O O Si Si N N N N Si Si O O Si Si N N N N Si Si O O Si Si N N N N Si Si O O Si Si N N N N Si Si O O Si Si N N Be Be O O Be Be O O Be Be O O Be Be O O Be Be O O Be Be O O Be Be O O Be Be O O Be Be O O Be Be O O Be Be O O Be Be O O Be Be O O Be Be O O Be Be O O Be Be O O Be Be O O Be Be O O Be Be O O Be Be O O Be Be O O Be Be O O Be Be O O Be Be O O", "substrate_atoms": 70, "positions_from_the_learned_potential_A": [[3.15, 6.3, 7.05], [3.15, 2.57, 7.05], [4.65, 5.89, 7.41], [4.65, 2.98, 7.41], [0.42, 4.44, 7.04], [2.53, 0.0, 7.94], [2.44, 7.27, 8.21], [2.44, 1.61, 8.22], [0.77, 6.82, 8.43], [0.77, 2.06, 8.43], [3.17, 1.9, 9.8], [3.17, 6.98, 9.8], [4.85, 1.57, 9.93], [4.85, 7.3, 9.92], [0.31, 8.87, 10.17], [2.67, 4.44, 10.67], [2.43, 2.86, 11.01], [2.43, 6.02, 11.01], [0.75, 2.5, 11.17], [0.75, 6.38, 11.17], [3.17, 6.37, 12.53], [3.17, 2.51, 12.53], [4.85, 6.0, 12.68], [4.85, 2.87, 12.68], [0.25, 4.44, 13.02], [2.68, 0.0, 13.42], [2.42, 7.31, 13.76], [2.42, 1.57, 13.76], [0.75, 6.94, 13.91], [0.75, 1.93, 13.91], [3.17, 1.93, 15.27], [3.17, 6.94, 15.27], [4.85, 1.57, 15.42], [4.85, 7.31, 15.42], [0.25, 0.0, 15.76], [2.68, 4.44, 16.17], [2.42, 2.87, 16.51], [2.42, 6.0, 16.51], [0.75, 2.51, 16.65], [0.75, 6.37, 16.65], [3.17, 6.37, 18.02], [3.17, 2.51, 18.02], [4.85, 6.0, 18.17], [4.85, 2.87, 18.17], [0.25, 4.44, 18.51], [2.68, 0.0, 18.91], [2.42, 7.31, 19.25], [2.42, 1.57, 19.25], [0.75, 6.94, 19.4], [0.75, 1.93, 19.4], [3.18, 1.97, 20.75], [3.17, 6.91, 20.76], [4.84, 1.57, 20.91], [4.84, 7.3, 20.91], [0.21, 0.0, 21.21], [2.64, 4.44, 21.82], [2.42, 2.84, 22.04], [2.42, 6.04, 22.05], [0.76, 2.46, 22.14], [0.76, 6.42, 22.15], [3.18, 6.53, 23.53], [3.19, 2.35, 23.52], [4.84, 6.03, 23.65], [0.0, 2.82, 23.65], [0.05, 4.43, 23.75], [2.63, 0.01, 25.06], [2.34, 7.2, 24.87], [2.38, 1.67, 24.87], [0.77, 6.71, 24.96], [0.77, 2.07, 24.93], [2.19, 1.68, 40.79], [0.96, 8.33, 40.79], [2.32, 0.16, 40.96], [0.83, 6.82, 40.96], [4.79, 1.79, 39.75], [3.21, 8.45, 39.75], [4.79, 0.12, 39.73], [3.21, 6.77, 39.73], [2.38, 1.78, 38.35], [0.77, 8.44, 38.35], [2.37, 0.11, 38.36], [0.78, 6.77, 38.36], [4.81, 1.79, 37.05], [3.19, 8.44, 37.05], [4.79, 0.11, 37.04], [3.2, 6.77, 37.04], [2.38, 1.79, 35.71], [0.77, 8.44, 35.71], [2.37, 0.11, 35.71], [0.78, 6.77, 35.71], [4.81, 1.79, 34.38], [3.19, 8.44, 34.38], [4.79, 0.11, 34.38], [3.2, 6.77, 34.38], [2.38, 1.79, 33.05], [0.77, 8.44, 33.05], [2.37, 0.11, 33.05], [0.78, 6.77, 33.05], [4.81, 1.79, 31.72], [3.19, 8.44, 31.72], [4.79, 0.11, 31.72], [3.2, 6.77, 31.72], [2.37, 1.79, 30.41], [0.76, 8.44, 30.42], [2.37, 0.12, 30.4], [0.78, 6.77, 30.39], [4.81, 1.77, 29.07], [3.2, 8.45, 29.11], [4.79, 0.11, 29.13], [3.2, 6.76, 29.03], [2.32, 1.77, 27.79], [0.76, 8.44, 27.78], [2.36, 0.14, 27.78], [0.78, 6.77, 27.74], [0.07, 1.68, 26.38], [3.34, 8.53, 26.58], [4.76, 0.16, 26.62], [3.16, 6.87, 26.33], [2.19, 6.11, 40.79], [0.96, 3.89, 40.79], [2.32, 4.6, 40.96], [0.83, 2.38, 40.96], [4.79, 6.23, 39.75], [3.21, 4.01, 39.75], [4.79, 4.55, 39.73], [3.21, 2.33, 39.73], [2.38, 6.22, 38.35], [0.77, 4.0, 38.35], [2.37, 4.55, 38.36], [0.78, 2.33, 38.36], [4.81, 6.22, 37.05], [3.19, 4.0, 37.05], [4.79, 4.55, 37.04], [3.2, 2.33, 37.04], [2.38, 6.22, 35.71], [0.77, 4.0, 35.71], [2.37, 4.55, 35.71], [0.78, 2.33, 35.71], [4.81, 6.22, 34.38], [3.19, 4.0, 34.38], [4.79, 4.55, 34.38], [3.2, 2.33, 34.38], [2.38, 6.22, 33.05], [0.77, 4.0, 33.05], [2.37, 4.55, 33.05], [0.78, 2.33, 33.05], [4.81, 6.22, 31.72], [3.19, 4.0, 31.72], [4.79, 4.55, 31.72], [3.2, 2.33, 31.72], [2.38, 6.23, 30.4], [0.76, 4.0, 30.4], [2.36, 4.55, 30.39], [0.78, 2.33, 30.39], [4.81, 6.21, 29.06], [3.19, 4.02, 29.1], [4.78, 4.55, 29.09], [3.2, 2.35, 29.03], [2.34, 6.23, 27.72], [0.73, 4.02, 27.7], [2.33, 4.55, 27.69], [0.78, 2.35, 27.73], [0.03, 6.19, 26.38], [3.34, 3.92, 26.66], [4.67, 4.61, 26.53], [3.14, 2.31, 26.29]], "relaxed_positions_A": [[3.15, 6.3, 7.05], [3.15, 2.57, 7.05], [4.65, 5.89, 7.41], [4.65, 2.98, 7.41], [0.42, 4.44, 7.04], [2.53, 0.0, 7.94], [2.44, 7.27, 8.21], [2.44, 1.61, 8.22], [0.77, 6.82, 8.43], [0.77, 2.06, 8.43], [3.17, 1.9, 9.8], [3.17, 6.98, 9.8], [4.85, 1.57, 9.93], [4.85, 7.3, 9.92], [0.31, 8.87, 10.17], [2.67, 4.44, 10.67], [2.43, 2.86, 11.01], [2.43, 6.02, 11.01], [0.75, 2.5, 11.17], [0.75, 6.38, 11.17], [3.17, 6.37, 12.53], [3.17, 2.51, 12.53], [4.85, 6.0, 12.68], [4.85, 2.87, 12.68], [0.25, 4.44, 13.02], [2.68, 0.0, 13.42], [2.42, 7.31, 13.76], [2.42, 1.57, 13.76], [0.75, 6.94, 13.91], [0.75, 1.93, 13.91], [3.17, 1.93, 15.27], [3.17, 6.94, 15.27], [4.85, 1.57, 15.42], [4.85, 7.31, 15.42], [0.25, 0.0, 15.76], [2.68, 4.44, 16.17], [2.42, 2.87, 16.51], [2.42, 6.0, 16.51], [0.75, 2.51, 16.65], [0.75, 6.37, 16.65], [3.17, 6.37, 18.02], [3.17, 2.51, 18.02], [4.85, 6.0, 18.17], [4.85, 2.87, 18.17], [0.25, 4.44, 18.51], [2.68, 0.0, 18.91], [2.42, 7.31, 19.25], [2.42, 1.57, 19.25], [0.75, 6.94, 19.4], [0.75, 1.93, 19.4], [3.18, 1.96, 20.76], [3.17, 6.92, 20.77], [4.84, 1.57, 20.91], [4.84, 7.31, 20.9], [0.22, 0.0, 21.23], [2.66, 4.44, 21.82], [2.42, 2.84, 22.04], [2.42, 6.04, 22.04], [0.76, 2.46, 22.15], [0.75, 6.42, 22.15], [3.18, 6.52, 23.54], [3.19, 2.35, 23.53], [4.84, 6.03, 23.65], [0.0, 2.82, 23.66], [0.06, 4.42, 23.79], [2.63, 0.01, 25.08], [2.34, 7.2, 24.87], [2.37, 1.68, 24.87], [0.76, 6.71, 24.98], [0.76, 2.07, 24.95], [2.18, 1.68, 40.82], [0.95, 8.33, 40.82], [2.31, 0.16, 40.99], [0.82, 6.82, 40.99], [4.78, 1.79, 39.78], [3.2, 8.45, 39.78], [4.78, 0.12, 39.75], [3.2, 6.77, 39.75], [2.37, 1.79, 38.38], [0.76, 8.44, 38.38], [2.36, 0.11, 38.39], [0.77, 6.77, 38.39], [4.8, 1.79, 37.07], [3.18, 8.44, 37.07], [4.78, 0.11, 37.07], [3.2, 6.77, 37.07], [2.38, 1.79, 35.74], [0.76, 8.44, 35.74], [2.36, 0.11, 35.74], [0.77, 6.77, 35.74], [4.8, 1.79, 34.41], [3.18, 8.44, 34.41], [4.78, 0.11, 34.41], [3.2, 6.77, 34.41], [2.38, 1.79, 33.08], [0.76, 8.44, 33.08], [2.36, 0.11, 33.08], [0.77, 6.77, 33.08], [4.8, 1.79, 31.75], [3.18, 8.44, 31.75], [4.78, 0.11, 31.75], [3.2, 6.77, 31.75], [2.37, 1.79, 30.42], [0.76, 8.44, 30.44], [2.36, 0.11, 30.43], [0.77, 6.76, 30.42], [4.8, 1.78, 29.08], [3.19, 8.45, 29.12], [4.78, 0.11, 29.16], [3.19, 6.76, 29.05], [2.31, 1.77, 27.79], [0.75, 8.44, 27.79], [2.35, 0.14, 27.8], [0.78, 6.76, 27.76], [0.05, 1.68, 26.38], [3.33, 8.53, 26.59], [4.75, 0.16, 26.65], [3.14, 6.87, 26.35], [2.18, 6.11, 40.82], [0.95, 3.9, 40.82], [2.31, 4.6, 40.99], [0.82, 2.38, 40.99], [4.78, 6.23, 39.78], [3.2, 4.01, 39.78], [4.78, 4.55, 39.75], [3.2, 2.33, 39.75], [2.37, 6.22, 38.38], [0.76, 4.0, 38.38], [2.36, 4.55, 38.39], [0.77, 2.33, 38.39], [4.8, 6.22, 37.07], [3.18, 4.01, 37.07], [4.78, 4.55, 37.07], [3.2, 2.33, 37.07], [2.38, 6.22, 35.74], [0.76, 4.01, 35.74], [2.36, 4.55, 35.74], [0.77, 2.33, 35.74], [4.8, 6.22, 34.41], [3.18, 4.01, 34.41], [4.78, 4.55, 34.41], [3.2, 2.33, 34.41], [2.38, 6.22, 33.08], [0.76, 4.01, 33.08], [2.36, 4.55, 33.08], [0.77, 2.33, 33.08], [4.8, 6.22, 31.75], [3.18, 4.01, 31.75], [4.78, 4.55, 31.75], [3.2, 2.33, 31.75], [2.37, 6.23, 30.41], [0.75, 4.01, 30.42], [2.35, 4.55, 30.41], [0.77, 2.33, 30.42], [4.8, 6.21, 29.08], [3.18, 4.02, 29.11], [4.77, 4.54, 29.12], [3.19, 2.35, 29.06], [2.33, 6.23, 27.72], [0.72, 4.01, 27.72], [2.32, 4.55, 27.71], [0.76, 2.35, 27.75], [0.02, 6.18, 26.39], [3.32, 3.92, 26.65], [4.65, 4.61, 26.56], [3.13, 2.31, 26.3]], "largest_force_eV_per_A": 0.043}, "run_times": ["structure search with the learned potential PET-MAD and D3 (166 atoms): 496 s on 16 vCPUs (Intel Xeon).", "r²SCAN+rVV10 potentials and edges of a bulk crystal in our DFT code, 2 runs (4 to 10 atoms): 3 to 12 s each on 16 vCPUs (AMD EPYC).", "HSE06 band edges of a bulk crystal in our DFT code, 2 runs (4 to 10 atoms): 4 to 7 s each on 16 vCPUs (AMD EPYC).", "r²SCAN+rVV10 relaxation of a slab in our DFT code, 5 runs (70 to 166 atoms): 33 to 262 s each on 16 vCPUs (AMD EPYC).", "r²SCAN+rVV10 single point of a slab in our DFT code, 5 runs (70 to 166 atoms): 29 to 142 s each on 16 vCPUs (AMD EPYC, Intel Xeon)."]}